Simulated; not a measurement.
{"series": "Wet etching by H₂O₂ with HF, as an oxidant, with 3 further water molecules: Si–SiH₃, with H or OH on the centre", "what_changes": "the number of OH groups on the centre", "about": "These values are gathered from the members' own records, and the series may have further members that aren't given here. A pair of members is compared in the methods that have both. The methods disagree on it if two put it in opposite orders, each by more than any stated margin, and it's otherwise too close to tell if one is within that margin. Signs are counted likewise. A percentage is null where the mean size is within the margin. Agreement between methods doesn't show that they're right.", "quantities": [{"quantity": "the free-energy barrier at 25 °C, in kJ/mol, as the largest rise from the separate reactants, their complex or an intermediate", "methods_and_checks": ["Each cluster is a free molecule, whose name gives the bond that breaks after a dash, or as atoms 1 and 2 of its SMILES, and one step's rate isn't a film's etch rate. The functionals' values are def2-TZVPD single points by PySCF 2.15.1, in SMD water unless another continuum is named, on B3LYP-D4's structures, which a learned potential proposed, and with B3LYP-D4's vibrations. Any CCSD(T) is Psi4 1.11's DLPNO, with MP2's correction to the basis limit and ωB97M-V's solvation. The separate reactants are the cluster alone, and the etchant with its waters, each at 1 mol/L but for water, which is pure. Every method's barrier is along the path whose top is the lowest found by ωB97M-V, though it may start from a minimum beside that path, and every method's highest free energy is on that same path, which needn't be the lowest by the other methods. These calculations missed their check against measurements. ωB97M-V's barriers are 13 kJ/mol (17%) off on average for molecules in water, and order 49 of 53 clearly different pairs rightly, but its differences are about as far off as the measured ones are large. Against films' etch rates it's 27 kJ/mol (30%) off for Si, Ge and their compounds, and 44 (54%) too low for metals' oxides. It orders only 24 of 35 clear pairs of films rightly, and wrongly makes nitride faster than silica in dilute HF, and Ge slower than Si in H₂O₂.", "In our oxidations by peroxides, ωB97M-V is on average 14 kJ/mol (about 12% of the barrier) above CCSD(T) at 100 highest saddles whose O–O is over 1.7 Å, by up to 49, but on average level with it at 292 shorter ones. So a barrier with a long O–O is probably too high, and its choice between two mechanisms with unlike O–O lengths is unreliable.", "The products' complex is the lowest oxidised form that was found, which may lie further steps beyond the last saddle.", "The etchant's parts start together, and the cost of bringing them together from a dilute bath is left out."], "members": [{"member": "SiH₃–SiH₃", "note": "Oxidation in one step. Its zero leaves out the coming together of HF and H₂O₂ from a dilute bath, whose free energy is +10 kJ/mol by ωB97M-V at 1 mol/L, from three waters round each.", "ωB97M-V": 133.3, "PBE0-D3(BJ)": 117.1, "r²SCAN-D4": 85.9, "LC-ωPBE-D3(BJ)": 151.6, "CCSD(T)": 133.7, "ωB97M-V in C-PCM": 142.8}, {"member": "SiH₂(OH)–SiH₃", "note": "Oxidation in several steps. Its zero leaves out the coming together of HF and H₂O₂ from a dilute bath, whose free energy is +10 kJ/mol by ωB97M-V at 1 mol/L, from three waters round each.", "ωB97M-V": 99.8, "PBE0-D3(BJ)": 83.8, "r²SCAN-D4": 53.4, "LC-ωPBE-D3(BJ)": 117.9, "CCSD(T)": 101.8, "ωB97M-V in C-PCM": 106.0}, {"member": "SiH(OH)₂–SiH₃", "note": "Oxidation in several steps. Its zero leaves out the coming together of HF and H₂O₂ from a dilute bath, whose free energy is +10 kJ/mol by ωB97M-V at 1 mol/L, from three waters round each.", "ωB97M-V": 91.6, "PBE0-D3(BJ)": 73.5, "r²SCAN-D4": 47.3, "LC-ωPBE-D3(BJ)": 107.9, "CCSD(T)": 88.8, "ωB97M-V in C-PCM": 93.6}, {"member": "Si(OH)₃–SiH₃", "note": "Oxidation in several steps. Its zero leaves out the coming together of HF and H₂O₂ from a dilute bath, whose free energy is +10 kJ/mol by ωB97M-V at 1 mol/L, from three waters round each.", "ωB97M-V": 98.6, "PBE0-D3(BJ)": 79.5, "r²SCAN-D4": 54.5, "LC-ωPBE-D3(BJ)": 118.4, "ωB97M-V in C-PCM": 98.6}], "agreement": {"margin": 4.0, "all methods": {"on_each_member's_sign": {"agree": 4, "disagree": 0}, "on_each_pair's_order": {"agree": 5, "disagree": 0, "too_close_to_tell": 1}}, "PBE0-D3(BJ) against ωB97M-V": {"on_each_member's_sign": {"agree": 4, "disagree": 0}, "on_each_pair's_order": {"agree": 5, "disagree": 0, "too_close_to_tell": 1}, "mean_difference": -17.4, "mean_absolute_difference_as_percent_of_the_mean_size": 16.4, "mean_absolute_difference_in_changes_between_members_as_percent_of_their_mean_size": 8.9}, "r²SCAN-D4 against ωB97M-V": {"on_each_member's_sign": {"agree": 4, "disagree": 0}, "on_each_pair's_order": {"agree": 5, "disagree": 0, "too_close_to_tell": 1}, "mean_difference": -45.5, "mean_absolute_difference_as_percent_of_the_mean_size": 43.0, "mean_absolute_difference_in_changes_between_members_as_percent_of_their_mean_size": 9.5}, "LC-ωPBE-D3(BJ) against ωB97M-V": {"on_each_member's_sign": {"agree": 4, "disagree": 0}, "on_each_pair's_order": {"agree": 5, "disagree": 0, "too_close_to_tell": 1}, "mean_difference": 18.1, "mean_absolute_difference_as_percent_of_the_mean_size": 17.1, "mean_absolute_difference_in_changes_between_members_as_percent_of_their_mean_size": 8.5}, "ωB97M-V in C-PCM against ωB97M-V": {"on_each_member's_sign": {"agree": 4, "disagree": 0}, "on_each_pair's_order": {"agree": 5, "disagree": 0, "too_close_to_tell": 1}, "mean_difference": 4.43, "mean_absolute_difference_as_percent_of_the_mean_size": 4.2, "mean_absolute_difference_in_changes_between_members_as_percent_of_their_mean_size": 25.9}, "CCSD(T) against ωB97M-V": {"on_each_member's_sign": {"agree": 3, "disagree": 0}, "on_each_pair's_order": {"agree": 3, "disagree": 0}, "mean_difference": -0.133, "mean_absolute_difference_as_percent_of_the_mean_size": 1.6, "mean_absolute_difference_in_changes_between_members_as_percent_of_their_mean_size": 11.5}}}, {"quantity": "the path's highest free energy above the separate reactants at 25 °C, in kJ/mol", "methods_and_checks": ["Each cluster is a free molecule, whose name gives the bond that breaks after a dash, or as atoms 1 and 2 of its SMILES, and one step's rate isn't a film's etch rate. The functionals' values are def2-TZVPD single points by PySCF 2.15.1, in SMD water unless another continuum is named, on B3LYP-D4's structures, which a learned potential proposed, and with B3LYP-D4's vibrations. Any CCSD(T) is Psi4 1.11's DLPNO, with MP2's correction to the basis limit and ωB97M-V's solvation. The separate reactants are the cluster alone, and the etchant with its waters, each at 1 mol/L but for water, which is pure. Every method's barrier is along the path whose top is the lowest found by ωB97M-V, though it may start from a minimum beside that path, and every method's highest free energy is on that same path, which needn't be the lowest by the other methods. These calculations missed their check against measurements. ωB97M-V's barriers are 13 kJ/mol (17%) off on average for molecules in water, and order 49 of 53 clearly different pairs rightly, but its differences are about as far off as the measured ones are large. Against films' etch rates it's 27 kJ/mol (30%) off for Si, Ge and their compounds, and 44 (54%) too low for metals' oxides. It orders only 24 of 35 clear pairs of films rightly, and wrongly makes nitride faster than silica in dilute HF, and Ge slower than Si in H₂O₂.", "In our oxidations by peroxides, ωB97M-V is on average 14 kJ/mol (about 12% of the barrier) above CCSD(T) at 100 highest saddles whose O–O is over 1.7 Å, by up to 49, but on average level with it at 292 shorter ones. So a barrier with a long O–O is probably too high, and its choice between two mechanisms with unlike O–O lengths is unreliable.", "The products' complex is the lowest oxidised form that was found, which may lie further steps beyond the last saddle.", "The etchant's parts start together, and the cost of bringing them together from a dilute bath is left out."], "members": [{"member": "SiH₃–SiH₃", "ωB97M-V": 133.3, "PBE0-D3(BJ)": 117.1, "r²SCAN-D4": 85.9, "LC-ωPBE-D3(BJ)": 151.6, "CCSD(T)": 133.7, "ωB97M-V in C-PCM": 142.8}, {"member": "SiH₂(OH)–SiH₃", "ωB97M-V": 99.8, "PBE0-D3(BJ)": 83.8, "r²SCAN-D4": 53.4, "LC-ωPBE-D3(BJ)": 117.9, "CCSD(T)": 101.8, "ωB97M-V in C-PCM": 106.0}, {"member": "SiH(OH)₂–SiH₃", "ωB97M-V": 91.6, "PBE0-D3(BJ)": 73.5, "r²SCAN-D4": 47.3, "LC-ωPBE-D3(BJ)": 107.9, "CCSD(T)": 88.8, "ωB97M-V in C-PCM": 93.6}, {"member": "Si(OH)₃–SiH₃", "ωB97M-V": 98.6, "PBE0-D3(BJ)": 79.5, "r²SCAN-D4": 54.5, "LC-ωPBE-D3(BJ)": 118.4, "ωB97M-V in C-PCM": 98.6}], "agreement": {"margin": 4.0, "all methods": {"on_each_member's_sign": {"agree": 4, "disagree": 0}, "on_each_pair's_order": {"agree": 5, "disagree": 0, "too_close_to_tell": 1}}, "PBE0-D3(BJ) against ωB97M-V": {"on_each_member's_sign": {"agree": 4, "disagree": 0}, "on_each_pair's_order": {"agree": 5, "disagree": 0, "too_close_to_tell": 1}, "mean_difference": -17.4, "mean_absolute_difference_as_percent_of_the_mean_size": 16.4, "mean_absolute_difference_in_changes_between_members_as_percent_of_their_mean_size": 8.9}, "r²SCAN-D4 against ωB97M-V": {"on_each_member's_sign": {"agree": 4, "disagree": 0}, "on_each_pair's_order": {"agree": 5, "disagree": 0, "too_close_to_tell": 1}, "mean_difference": -45.5, "mean_absolute_difference_as_percent_of_the_mean_size": 43.0, "mean_absolute_difference_in_changes_between_members_as_percent_of_their_mean_size": 9.5}, "LC-ωPBE-D3(BJ) against ωB97M-V": {"on_each_member's_sign": {"agree": 4, "disagree": 0}, "on_each_pair's_order": {"agree": 5, "disagree": 0, "too_close_to_tell": 1}, "mean_difference": 18.1, "mean_absolute_difference_as_percent_of_the_mean_size": 17.1, "mean_absolute_difference_in_changes_between_members_as_percent_of_their_mean_size": 8.5}, "ωB97M-V in C-PCM against ωB97M-V": {"on_each_member's_sign": {"agree": 4, "disagree": 0}, "on_each_pair's_order": {"agree": 5, "disagree": 0, "too_close_to_tell": 1}, "mean_difference": 4.43, "mean_absolute_difference_as_percent_of_the_mean_size": 4.2, "mean_absolute_difference_in_changes_between_members_as_percent_of_their_mean_size": 25.9}, "CCSD(T) against ωB97M-V": {"on_each_member's_sign": {"agree": 3, "disagree": 0}, "on_each_pair's_order": {"agree": 3, "disagree": 0}, "mean_difference": -0.133, "mean_absolute_difference_as_percent_of_the_mean_size": 1.6, "mean_absolute_difference_in_changes_between_members_as_percent_of_their_mean_size": 11.5}}}]}